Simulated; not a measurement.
{"property": "segregation of a dopant, solute or vacancy to a planar fault", "host": "AlAs", "host_structure": "zinc-blende", "fault": "antiphase boundary on (1 1 0)", "guest": "Ti on a site of Al, at a charge of +1", "series": ["Guests on sites of Al at the antiphase boundary on (1 1 0) in zinc-blende AlAs"], "definition": "A segregation energy is that of the cell with the guest at a site, less that with it at the reference, 9.1 Å from the fault's middle. A negative one means that the fault binds the guest. The two elements change places across the boundary, so that as built like atoms bond, as many of each. As the clean fault relaxed, its two sides moved 0.4 Å sideways from the ideal structure's. The cell has a uniform background of opposite charge, and no free carriers. The record is for this charge alone, which needn't be the stable one.", "method": "r²SCAN, with plane waves and PAW, in a fixed periodic cell of 216 sites, in which the faults lie 18 Å apart and the guest 11.4 Å from its images. The learned potential PET-MAD, which knows no charge, relaxed 20 starts, with the guest or its neighbours pushed off each site. r²SCAN relaxed every atom, from each ideal site, shaken and without symmetry. The plane waves faded out smoothly about a cutoff of 390 eV, with Gaussian smearing of 0.01 eV, and energies are taken to zero width. The k-mesh was 2×2×1, shifted off Γ. The DFT code's search for lower electronic states ran on each final structure, and included magnetic ones. HSE06 and PBEsol repeated the main sites as single points on r²SCAN's structures, at 330 and 330 eV. The structures were scaled by 0.999 for PBEsol, which brings the pure host to that functional's own volume. There is no spin–orbit coupling, and no vibration or temperature. Neighbours are listed out to 3.00 Å, or to 1.22 times the nearest one's distance if that is more.", "known_errors": "No segregation energy has been checked against a measurement. Wider or longer cells moved ten guests' energies by 0.003 eV (3%) on average, and at most by 0.019. A search with about three times the starts, and harder shakes, changed one of 32 cases drawn at random by over 0.01 eV: an interstitial H, by 0.08. None of those guests had a lone pair.", "segregation_energy_on_the_site_nearest_the_fault's_middle_eV": {"r2SCAN": 0.365, "HSE06": 0.282, "PBEsol": 0.444}, "agreement": "The methods agree on the sign. They span 0.162, or 45% of their mean size.", "lowest_site_near_the_fault": {"height_ang": -3.05, "segregation_energy_eV": {"r2SCAN": -0.096, "HSE06": -0.067, "PBEsol": -0.088}}, "sites": [{"height_ang": -0.99, "segregation_energy_eV": {"r2SCAN": 0.365, "HSE06": 0.282, "PBEsol": 0.444}, "r2SCAN": {"without_the_guest": {"neighbours_ang": "1 As at 2.462, 2 As at 2.484, 1 Al at 2.539"}, "neighbours_ang": "1 As at 2.458, 2 As at 2.498, 1 Al at 2.730", "move_off_the_site_ang": 0.18, "gap_on_a_mesh_that_misses_the_band_edges_eV": 0.37}}, {"height_ang": -3.05, "segregation_energy_eV": {"r2SCAN": -0.096, "HSE06": -0.067, "PBEsol": -0.088}, "r2SCAN": {"without_the_guest": {"neighbours_ang": "2 As at 2.451, 1 As at 2.470, 1 As at 2.492"}, "neighbours_ang": "2 As at 2.471, 1 As at 2.483, 1 As at 2.521", "move_off_the_site_ang": 0.04, "gap_on_a_mesh_that_misses_the_band_edges_eV": 0.3}}, {"height_ang": -5.09, "segregation_energy_eV": {"r2SCAN": -0.061}, "r2SCAN": {"without_the_guest": {"neighbours_ang": "1 As at 2.444, 3 As at 2.457"}, "neighbours_ang": "1 As at 2.462, 3 As at 2.478", "move_off_the_site_ang": 0.03, "gap_on_a_mesh_that_misses_the_band_edges_eV": 0.47}}, {"height_ang": -7.07, "segregation_energy_eV": {"r2SCAN": 0.014}, "r2SCAN": {"without_the_guest": {"neighbours_ang": "2 As at 2.458, 2 As at 2.467"}, "neighbours_ang": "3 As at 2.476, 1 As at 2.484", "move_off_the_site_ang": 0.01, "gap_on_a_mesh_that_misses_the_band_edges_eV": 0.44}}, {"height_ang": 9.09, "role": "the reference", "stands_at_eV": 0.0, "r2SCAN": {"without_the_guest": {"neighbours_ang": "2 As at 2.453, 2 As at 2.460"}, "neighbours_ang": "2 As at 2.470, 2 As at 2.478", "move_off_the_site_ang": 0.01, "gap_on_a_mesh_that_misses_the_band_edges_eV": 0.53}}], "clean_fault_r2SCAN": {"energy_mJ_per_m2": 978, "expansion_along_the_normal_ang": 0.1, "volume_for_each_site_ang3": 23.02}, "perfect_crystal_r2SCAN": {"space_group": "F-43m (216)", "unstrained_cell_to_which_the_indices_refer": {"a_ang": 5.679, "b_ang": 5.679, "c_ang": 5.679, "alpha": 90.0, "beta": 90.0, "gamma": 90.0}, "bulk_modulus_at_fixed_shape_and_sites_GPa": 76, "unstrained_gap_eV": 1.81}, "structures_r2SCAN": {"about": "The atoms are those nearest the guest, in Å from it, with z along the fault's normal.", "cell_ang": [[0.0, 11.358, 0.0], [-12.047, 0.0, 0.0], [0.0, 0.0, 36.341]], "at_a_height_of_-0.99_ang": ["Ti 0.000 0.000 0.000", "As 0.000 -1.471 -1.969", "As 2.090 1.368 0.038", "As -2.090 1.368 0.038", "Al 0.000 -1.766 2.082", "As 2.009 2.502 2.215", "As -2.010 2.502 2.215", "Al 0.000 -0.001 -3.994", "Al 2.018 2.863 -1.990", "Al 2.052 -2.867 -1.947", "Al -2.018 2.863 -1.990", "Al -2.052 -2.867 -1.947", "Al 4.062 -0.176 0.107", "Al -4.061 -0.176 0.107", "As 0.000 -0.447 4.161", "As 2.019 -3.197 2.158", "As -2.019 -3.197 2.158", "Al 0.000 3.964 2.094"], "at_the_reference": ["Ti 0.000 0.000 0.000", "As 0.000 1.439 -2.008", "As 0.000 1.439 2.008", "As 2.027 -1.426 0.000", "As -2.027 -1.426 0.000", "Al 0.000 -0.017 -4.031", "Al 0.000 -0.017 4.032", "Al 4.043 0.035 0.000", "Al -4.043 0.035 0.000", "Al 2.008 -2.848 -2.052", "Al 2.009 -2.848 2.052", "Al -2.009 -2.848 -2.052", "Al -2.009 -2.848 2.052", "Al 2.038 2.868 2.019", "Al -2.038 2.868 2.019", "Al 2.038 2.868 -2.019", "Al -2.038 2.868 -2.019"]}, "run_times": ["r²SCAN relaxation of the perfect crystal, in the DFT code (2 atoms): 7 s on 8 vCPUs (AMD EPYC).", "a search of a boundary's structures on the learned potential PET-MAD (36 atoms): 32 s on 16 vCPUs (AMD EPYC).", "r²SCAN relaxation of a fault, with single points of it and of the perfect crystal, in the DFT code (36 atoms): 266 s on 16 vCPUs (AMD EPYC).", "a search of a guest's sites and forms on the learned potential PET-MAD (216 atoms): 100 s on 16 vCPUs (Intel Xeon).", "r²SCAN runs of the wide cell without a guest, in the DFT code, 2 runs (216 atoms): 44 to 139 s each on 16 vCPUs (AMD EPYC, AMD EPYC 9755).", "r²SCAN relaxation and single point of a guest at one site, in the DFT code, 5 runs (216 atoms): 654 to 2,415 s each on 16 vCPUs (AMD EPYC, AMD EPYC 9R45, Intel Xeon).", "HSE06 single points on r²SCAN's structures, in the DFT code (216 atoms): 211 s on one H100.", "PBEsol search for the perfect crystal's volume, in the DFT code (2 atoms): 4 s on 8 vCPUs (AMD EPYC).", "PBEsol single points on r²SCAN's structures, in the DFT code, 3 runs (216 atoms): 313 to 984 s each on 16 vCPUs (AMD EPYC 9755, Intel Xeon)."]}